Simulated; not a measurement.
{"series": "Diffusion of C as an interstitial along interfaces of NiSi2 (fluorite)", "what_changes": "the liner or cap", "about": "These values are gathered from the members' own records, and the series may have further members that aren't given here. A pair of members is compared in the methods that have both. The methods disagree on it if two put it in opposite orders, each by more than any stated margin, and it's otherwise too close to tell if one is within that margin. Signs are counted likewise. A percentage is null where the mean size is within the margin. Agreement between methods doesn't show that they're right.", "quantities": [{"quantity": "migration barrier in the easiest direction, in eV"}, {"quantity": "segregation energy of the lowest state, in eV (negative where it's bound)", "methods_and_checks": ["r²SCAN forms and saddles in the DFT code, from a learned potential's search, with the other methods as single points on those structures, scaled to their own lattices. They're at 0 K, with one defect in a small periodic cell. Each migration barrier counts from the lowest state in its own cell, so an interface that binds the mover can have a higher one than the crystal and still carry more. A migration barrier leaves out the cost of forming the defect. Antisites weren't sought beside a guest, while one of the host's own defects stands for any small group that was found with that atom less or more. Guests weren't tried inside the liner or cap. This sort missed its lab check, of activation energies along wires' interfaces. Differences between liners or caps were off by 0.39 eV, or 128% of their measured size. Real liners and caps are often amorphous, and ours are crystals. "], "members": [{"member": "coincidence interface of Si-terminated NiSi2(111) with N-terminated TiN(111)", "note": "For C as an interstitial, at the interface: its route along [-101] passes a form with an atom on another element's site, and such routes weren't sought systematically. The clean interface already has Si on a site of the crystal's Ni (1.7 Å from the plane) and Ni on a site of the crystal's Si (4.1 Å from the plane). Sites here are named by their atoms in the clean cell. So a guest or vacancy in such an atom's place is really on the other sublattice, and its binding includes that antisite's removal, while the other element in its place restores the crystal's order.", "r²SCAN": -2.31, "PBEsol": -2.42, "RPBE": -2.14}, {"member": "coincidence interface of Si-terminated NiSi2(111) with O-terminated α-quartz SiO2(0001)", "note": "For C as an interstitial, at the interface: the host can rebuild around it into a structure that is 0.26 eV lower in r²SCAN, at the relaxations' settings. That was set aside, so its forms here are only metastable, and a route through rebuilt ones might have a lower top. The clean interface already has Ni on a site of the crystal's Si (4.9 Å from the plane). Sites here are named by their atoms in the clean cell. So a guest or vacancy in such an atom's place is really on the other sublattice, and its binding includes that antisite's removal, while the other element in its place restores the crystal's order.", "r²SCAN": -2.24, "PBEsol": -2.05, "RPBE": -2.0}, {"member": "coincidence interface of Si-terminated NiSi2(111) with Si-terminated 3C-SiC(111)", "note": "For C as an interstitial, at the interface: its lowest form also has Si of the clean cell over 0.7 Å from any site, as when the guest pushes an atom aside or takes its place, or the other material flexes.", "r²SCAN": -1.87, "PBEsol": -1.62, "RPBE": -1.68}, {"member": "coincidence interface of Si-terminated NiSi2(111) with Ta-terminated WC-type TaN(0001)", "r²SCAN": -2.72, "PBEsol": -2.64, "RPBE": -2.54}, {"member": "coincidence interface of Si-terminated NiSi2(111) with Ti-terminated TiN(111)", "r²SCAN": -2.39, "PBEsol": -2.24, "RPBE": -2.16}], "agreement": {"margin": 0.05, "all methods": {"on_each_member's_sign": {"agree": 5, "disagree": 0}, "on_each_pair's_order": {"agree": 9, "disagree": 1}}, "PBEsol against r²SCAN": {"on_each_member's_sign": {"agree": 5, "disagree": 0}, "on_each_pair's_order": {"agree": 9, "disagree": 1}, "mean_difference": 0.112, "mean_absolute_difference_as_percent_of_the_mean_size": 6.8, "mean_absolute_difference_in_changes_between_members_as_percent_of_their_mean_size": 44.9}, "RPBE against r²SCAN": {"on_each_member's_sign": {"agree": 5, "disagree": 0}, "on_each_pair's_order": {"agree": 9, "disagree": 0, "too_close_to_tell": 1}, "mean_difference": 0.202, "mean_absolute_difference_as_percent_of_the_mean_size": 8.8, "mean_absolute_difference_in_changes_between_members_as_percent_of_their_mean_size": 10.3}}}, {"quantity": "migration barrier in the easiest direction less the perfect crystal's, in eV"}, {"quantity": "activation energy of that mover's dilute flux in the easiest direction less the perfect crystal's, in eV (with the segregation energy counted)"}]}